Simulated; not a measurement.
{"series": "Paramagnetic pairs with Sc on a site of Ga in wurtzite GaN, at the charge 0", "what_changes": "its partner (a small v is a vacancy)", "about": "These values are gathered from the members' own records, and the series may have further members that aren't given here. A pair of members is compared in the methods that have both. The methods disagree on it if two put it in opposite orders, each by more than any stated margin, and it's otherwise too close to tell if one is within that margin. Signs are counted likewise. A percentage is null where the mean size is within the margin. Agreement between methods doesn't show that they're right.", "quantities": [{"quantity": "the principal hyperfine coupling of ⁶⁹Ga, for the shell and along the axis where it's largest in HSE06, in MHz", "methods_and_checks": ["These are calculated by DFT in VASP, in HSE06, a dielectric-dependent PBE0, r²SCAN and PBEsol, all at HSE06's static structure, with no spin–orbit coupling. Even in the hybrids, a small isotropic part can be off by tens of per cent or more for that reason, as each record's tests on radicals show. Each cell has one k-point. For the same spin density a coupling goes as 1/S. Against measured couplings, HSE06's median error in size was 7% for nuclei other than transition-metal guests' own, which passed our check, and 39% for those, which missed it: d³ and d⁵ ions were too small, and the d⁷ and d⁸ ions of Co, Ni and Cu too large."], "members": [{"member": "Be_Ga, S = 1/2", "HSE06": -102.0, "DD-PBE0": -99.0, "r²SCAN": -104.0, "PBEsol": -79.1}, {"member": "Ca_Ga, S = 1/2", "HSE06": -98.3, "DD-PBE0": -94.2, "r²SCAN": -93.9, "PBEsol": -59.5}, {"member": "Cd_Ga, S = 1/2", "HSE06": -86.9, "DD-PBE0": -80.7, "r²SCAN": -77.9, "PBEsol": -48.1}, {"member": "F_i, S = 1/2", "note": "never the lowest charge", "HSE06": -107.0, "DD-PBE0": -102.0, "r²SCAN": -108.0, "PBEsol": -90.5}, {"member": "Fe_Ga, S = 5/2", "HSE06": 9.58, "DD-PBE0": 10.4, "r²SCAN": 10.9, "PBEsol": 14.0}, {"member": "Li_Ga, S = 1", "note": "another state is close", "HSE06": -53.1, "DD-PBE0": -51.0, "r²SCAN": -52.7, "PBEsol": -39.1}, {"member": "Mg_Ga, S = 1/2", "note": "its spin is spread widely; perhaps not the lowest state", "HSE06": -40.3}, {"member": "Mn_Ga, S = 2", "HSE06": 21.2, "DD-PBE0": 22.2, "r²SCAN": 25.9, "PBEsol": 27.3}, {"member": "N_i, S = 1/2", "HSE06": 210.0, "DD-PBE0": 215.0, "r²SCAN": 226.0, "PBEsol": 231.0}, {"member": "Zn_Ga, S = 1/2", "HSE06": -90.1, "DD-PBE0": -82.4, "r²SCAN": -75.6, "PBEsol": -47.4}, {"member": "v_Ga, S = 3/2", "note": "another state is close", "HSE06": -34.4, "DD-PBE0": -33.0, "r²SCAN": -35.1, "PBEsol": -30.1}, {"member": "v_N, S = 1/2", "HSE06": 1459.0, "DD-PBE0": 1438.0, "r²SCAN": 1537.0, "PBEsol": 1384.0}]}, {"quantity": "the principal hyperfine coupling of ¹⁴N, for the shell and along the axis where it's largest in HSE06, in MHz", "methods_and_checks": ["These are calculated by DFT in VASP, in HSE06, a dielectric-dependent PBE0, r²SCAN and PBEsol, all at HSE06's static structure, with no spin–orbit coupling. Even in the hybrids, a small isotropic part can be off by tens of per cent or more for that reason, as each record's tests on radicals show. Each cell has one k-point. For the same spin density a coupling goes as 1/S. Against measured couplings, HSE06's median error in size was 7% for nuclei other than transition-metal guests' own, which passed our check, and 39% for those, which missed it: d³ and d⁵ ions were too small, and the d⁷ and d⁸ ions of Co, Ni and Cu too large."], "members": [{"member": "Be_Ga, S = 1/2", "HSE06": 104.0, "DD-PBE0": 98.6, "r²SCAN": 120.0, "PBEsol": 69.2}, {"member": "Ca_Ga, S = 1/2", "HSE06": 101.0, "DD-PBE0": 94.2, "r²SCAN": 106.0, "PBEsol": 51.4}, {"member": "Cd_Ga, S = 1/2", "HSE06": 78.0, "DD-PBE0": 69.4, "r²SCAN": 69.1, "PBEsol": 36.5}, {"member": "F_i, S = 1/2", "note": "never the lowest charge", "HSE06": 111.0, "DD-PBE0": 107.0, "r²SCAN": 136.0, "PBEsol": 92.3}, {"member": "Fe_Ga, S = 5/2", "HSE06": 6.77, "DD-PBE0": 6.72, "r²SCAN": 8.16, "PBEsol": 6.18}, {"member": "Li_Ga, S = 1", "note": "another state is close", "HSE06": 48.2, "DD-PBE0": 44.7, "r²SCAN": 52.7, "PBEsol": 28.0}, {"member": "Mg_Ga, S = 1/2", "note": "its spin is spread widely; perhaps not the lowest state", "HSE06": 6.94}, {"member": "Mn_Ga, S = 2", "HSE06": 5.54, "DD-PBE0": 5.55, "r²SCAN": 6.72, "PBEsol": 5.08}, {"member": "N_i, S = 1/2", "HSE06": 87.2, "DD-PBE0": 82.9, "r²SCAN": 104.0, "PBEsol": 68.8}, {"member": "Zn_Ga, S = 1/2", "HSE06": 77.7, "DD-PBE0": 68.5, "r²SCAN": 65.8, "PBEsol": 36.6}, {"member": "v_Ga, S = 3/2", "note": "another state is close", "HSE06": 37.2, "DD-PBE0": 35.3, "r²SCAN": 43.6, "PBEsol": 28.1}, {"member": "v_N, S = 1/2", "HSE06": 36.1, "DD-PBE0": 35.9, "r²SCAN": 38.5, "PBEsol": 35.5}]}]}